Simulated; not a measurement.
{"title": "Ordered monolayers of R–COOH (R = dodecyl) on bare Pt(111)", "method": "Plane-wave PAW DFT in VASP 6.6.1, at 0 K with no vibrations. rev-vdW-DF2 relaxed the structures, and r²SCAN+rVV10, optB88-vdW and BEEF-vdW are single points on those. The three vdW-DFs use VASP's recommended PAW datasets at 500 eV, and r²SCAN+rVV10 harder ones at 600 eV. The single points have real-space projectors, a dipole correction and on a metal a finer mesh of k-points than the relaxations. Smearing is Gaussian, of 0.15 eV on a metal and otherwise 0.03, and energies are extrapolated to none. At each density, rigid molecules with extended chains were packed from random starts, the learned potential PET-MAD-S with D3 relaxed and varied the best of those, and DFT relaxed the lowest few. The free molecule is the lowest of up to four conformers, with its chain extended.", "known_errors": "This kind of calculation missed our marks against measured monolayers, each of which was compared at its measured density, or else at the one with the lowest energy per molecule. For 33 layers the change of work function was off by 0.5 to 0.6 eV (69 to 87%, by the functional), mostly too negative, which is about as poor as guessing one value. Only 8 of those were measured from a clean face, and there rev-vdW-DF2 was off by 0.4 eV (56%). The tilts of 22 were off by 23° (109%), mostly too large. The thicknesses of 13 were off by 18%, and the densities of 18 by 19%, both mostly too small. The energies are unchecked. A second, harder search of 55 random layers found a packing over 0.1 eV lower for 3 of them, by up to 0.3 eV (16%). It moved their changes of work function, which depend strongly on the packing, by about 0.14 eV (12%) on average, and by up to 1.6 eV. Finer k-points moved 16 layers' energies by at most 0.02 eV (0.3% on average). The layer is a perfect crystal with at most three molecules in its cell, on a flat face. So small a cell can space the heads unevenly, which overstates a layer's crowding. A real layer has disordered chains, domains and pinholes, and may rebuild the face, as thiolates do on Cu, Ag and Au by binding adatoms. The search started from the stated form of the head, with acidic protons free to move, so another form may be lower. No barrier to forming the layer, or to its falling apart, was calculated. The energies leave out the entropy that a gas loses on binding, and any solvent, so they don't by themselves say which density forms. ", "face": {"name": "bare Pt(111)", "made": "The slab was cut from the bulk crystal, with 4 atomic layers. The lowest 2 are held at the bulk's places. It keeps the lattice constants of r²SCAN+rVV10, and was relaxed again in each layer's own cell."}, "molecule": {"formula": "C₁₃H₂₆O₂", "smiles": "OC(=O)CCCCCCCCCCCC", "R": "dodecyl"}, "equation": "R–COOH → RCOO* + ½ H₂", "notation": "* marks what is on the face, and a negative energy is downhill from the clean face and the gas. A tilt is from the face's normal, and the thickness runs from the clean face's highest atom to each molecule's highest, both other than H, and is averaged over the cell's molecules. The change of work function is that of the vacuum level over the face, against that under the slab.", "layers": [{"molecules_per_nm²": 5.0, "area_per_molecule_Å²": 20.0, "molecules_in_the_cell": 1, "k_points": "10×10", "energy_of_the_equation_per_molecule_eV": {"rev-vdW-DF2": -1.15, "r²SCAN+rVV10": -1.33, "optB88-vdW": -1.63, "BEEF-vdW": -0.52}, "energy_per_area_in_rev-vdW-DF2_eV_per_nm²": -5.7, "change_of_work_function_eV": {"rev-vdW-DF2": -2.2, "r²SCAN+rVV10": -2.19, "optB88-vdW": -2.14, "BEEF-vdW": -1.99}, "work_function_of_the_clean_slab_eV": {"rev-vdW-DF2": 5.98, "r²SCAN+rVV10": 5.84, "optB88-vdW": 5.99, "BEEF-vdW": 5.92}, "tilt_of_each_tail_degrees": [33], "thickness_Å": 15.7, "gauche_bonds_within_the_cell's_tails": 0, "each_molecule's_bonds_to_the_face_Å": ["O–Pt 2.10, O–Pt 2.13"], "packings_relaxed_with_the_potential": 58, "DFT's_other_packings_above_it_eV_per_molecule": [0.01, 0.02]}, {"molecules_per_nm²": 4.28, "area_per_molecule_Å²": 23.4, "molecules_in_the_cell": 2, "k_points": "4×9", "energy_of_the_equation_per_molecule_eV": {"rev-vdW-DF2": -1.23, "r²SCAN+rVV10": -1.39, "optB88-vdW": -1.69, "BEEF-vdW": -0.69}, "energy_per_area_in_rev-vdW-DF2_eV_per_nm²": -5.3, "change_of_work_function_eV": {"rev-vdW-DF2": -2.08, "r²SCAN+rVV10": -2.07, "optB88-vdW": -2.03, "BEEF-vdW": -1.91}, "work_function_of_the_clean_slab_eV": {"rev-vdW-DF2": 5.99, "r²SCAN+rVV10": 5.84, "optB88-vdW": 6.0, "BEEF-vdW": 5.92}, "tilt_of_each_tail_degrees": [44, 42], "thickness_Å": 14.0, "gauche_bonds_within_the_cell's_tails": 0, "each_molecule's_bonds_to_the_face_Å": ["O–Pt 2.09, O–Pt 2.12", "O–Pt 2.13, O–Pt 2.14"], "packings_relaxed_with_the_potential": 80, "DFT's_other_packings_above_it_eV_per_molecule": [0.03, 0.07]}, {"molecules_per_nm²": 3.75, "area_per_molecule_Å²": 26.7, "molecules_in_the_cell": 1, "k_points": "8×9", "energy_of_the_equation_per_molecule_eV": {"rev-vdW-DF2": -1.22, "r²SCAN+rVV10": -1.38, "optB88-vdW": -1.68, "BEEF-vdW": -0.68}, "energy_per_area_in_rev-vdW-DF2_eV_per_nm²": -4.6, "change_of_work_function_eV": {"rev-vdW-DF2": -1.85, "r²SCAN+rVV10": -1.84, "optB88-vdW": -1.81, "BEEF-vdW": -1.69}, "work_function_of_the_clean_slab_eV": {"rev-vdW-DF2": 5.99, "r²SCAN+rVV10": 5.84, "optB88-vdW": 6.0, "BEEF-vdW": 5.92}, "tilt_of_each_tail_degrees": [50], "thickness_Å": 12.6, "gauche_bonds_within_the_cell's_tails": 0, "each_molecule's_bonds_to_the_face_Å": ["O–Pt 2.11, O–Pt 2.12"], "packings_relaxed_with_the_potential": 78, "DFT's_other_packings_above_it_eV_per_molecule": [0.11, 0.11]}], "between_the_densities": {"molecules_per_nm²_with_the_lowest_energy_per_molecule": {"rev-vdW-DF2": 4.28, "r²SCAN+rVV10": 4.28, "optB88-vdW": 4.28, "BEEF-vdW": 4.28}, "one_density_is_within_0.05_eV_of_the_lowest_in_every_method": true, "energy_of_each_added_molecule_eV": {"from 3.75 to 4.28 per nm²": {"rev-vdW-DF2": -1.3, "r²SCAN+rVV10": -1.4, "optB88-vdW": -1.8, "BEEF-vdW": -0.7}, "from 4.28 to 5.00 per nm²": {"rev-vdW-DF2": -0.7, "r²SCAN+rVV10": -1.0, "optB88-vdW": -1.2, "BEEF-vdW": 0.5}}, "note": "An added molecule's energy is a small difference between two layers, which magnifies their errors several times."}, "structure_of_one_layer": {"molecules_per_nm²": 5.0, "cell_Å": [[-4.163, 2.404, 0.0], [0.0, -4.807, 0.0], [0.0, 0.0, 42.0]], "atoms_Å": ["Pt -1.39 -0.80 1.00 held", "Pt 0.00 -1.60 3.27 held", "Pt -2.78 -0.04 5.56", "Pt -1.36 -0.87 7.89", "Pt -2.78 1.60 1.00 held", "Pt -1.39 0.80 3.27 held", "Pt -4.17 2.39 5.52", "Pt -2.76 -3.26 7.78", "Pt 0.00 -3.21 1.00 held", "Pt -2.78 -1.60 3.27 held", "Pt -1.37 -2.40 5.57", "Pt -4.14 -0.87 7.87", "O -4.31 -1.01 9.96", "C -4.97 -1.94 10.54", "O -5.47 -2.99 10.01", "C -5.24 -1.74 12.02", "C -4.24 -0.84 12.74", "C -4.68 -0.50 14.16", "C -3.71 0.41 14.90", "C -4.18 0.80 16.29", "C -3.22 1.73 17.03", "C -3.72 2.12 18.43", "C -2.76 3.05 19.18", "C -3.27 3.43 20.57", "C -2.32 4.33 21.35", "C -2.84 4.70 22.74", "C -1.88 5.57 23.54", "H -6.25 -1.28 12.05", "H -5.34 -2.72 12.50", "H -3.25 -1.34 12.75", "H -4.11 0.08 12.14", "H -4.83 -1.43 14.74", "H -5.68 -0.01 14.12", "H -3.54 1.33 14.30", "H -2.72 -0.09 14.97", "H -5.17 1.29 16.22", "H -4.35 -0.11 16.90", "H -3.05 2.64 16.43", "H -2.23 1.23 17.12", "H -3.89 1.21 19.03", "H -4.70 2.62 18.34", "H -1.78 2.55 19.27", "H -2.58 3.96 18.58", "H -3.46 2.51 21.15", "H -4.25 3.93 20.47", "H -1.34 3.83 21.45", "H -2.12 5.26 20.77", "H -3.81 5.22 22.63", "H -3.06 3.77 23.30", "H -2.31 5.83 24.53", "H -1.66 6.51 23.02", "H -0.93 5.04 23.72"]}, "run_times": ["rev-vdW-DF2 relaxation of a molecule in VASP, with the learned potential PET-MAD-S choosing the steps, 2 runs (41 atoms): 335 to 336 s each on 32 vCPUs (AMD EPYC).", "single points of a molecule in VASP, in rev-vdW-DF2, optB88-vdW, BEEF-vdW (41 atoms): 373 s on 32 vCPUs (AMD EPYC).", "single points of a molecule in VASP, in r²SCAN+rVV10 (41 atoms): 443 s on 32 vCPUs (AMD EPYC).", "rev-vdW-DF2 relaxation of a molecule in VASP, with the learned potential PET-MAD-S choosing the steps (2 atoms): 160 s on 8 vCPUs (AMD EPYC).", "single points of a molecule in VASP, in rev-vdW-DF2, optB88-vdW, BEEF-vdW (2 atoms): 206 s on 8 vCPUs (AMD EPYC).", "single points of a molecule in VASP, in r²SCAN+rVV10 (2 atoms): 183 s on 8 vCPUs (AMD EPYC).", "search over packings with the learned potential PET-MAD-S and D3, 2 runs (52 to 56 atoms): 242 to 360 s each on 16 vCPUs (AMD EPYC).", "rev-vdW-DF2 relaxation in VASP, with the learned potential PET-MAD-S choosing the steps, 10 runs (52 to 108 atoms): 1,241 to 5,070 s each on 32 vCPUs (AMD EPYC, Intel Xeon).", "rev-vdW-DF2 relaxation in VASP, with the learned potential PET-MAD-S choosing the steps, 8 runs (12 to 28 atoms): 477 to 1,977 s each on 16 vCPUs (AMD EPYC, Intel Xeon).", "single points in VASP, in rev-vdW-DF2, optB88-vdW, BEEF-vdW, 5 runs (52 to 108 atoms): 1,699 to 3,661 s each on 32 vCPUs (AMD EPYC, Intel Xeon).", "single points in VASP, in r²SCAN+rVV10, 6 runs (12 to 108 atoms): 1,917 to 6,415 s each on 32 vCPUs (AMD EPYC, Intel Xeon).", "single points in VASP, in rev-vdW-DF2, with spin, 3 runs (52 to 108 atoms): 668 to 944 s each on 32 vCPUs (AMD EPYC).", "single points in VASP, in rev-vdW-DF2, optB88-vdW, BEEF-vdW, 5 runs (12 to 28 atoms): 1,531 to 3,482 s each on 16 vCPUs (AMD EPYC).", "search over packings with the learned potential PET-MAD-S and D3 (108 atoms): 1,176 s on 32 vCPUs (AMD EPYC)."]}